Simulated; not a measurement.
{"material": "I4/mmm TiAl₃(001) on I-42d MgSiAs₂(101)", "family": "metals on semiconductors and insulators", "design": {"substrate": "MgSiAs2", "film": "TiAl3", "fit": 1}, "method": "One abrupt interface between two stoichiometric slabs in vacuum, at 0 K, with the film strained to the substrate. Indices are on the axes of each space group's standard setting. Each crystal was relaxed beforehand in r²SCAN+rVV10 in VASP. The learned potential PET-MAD ranked its faces and endings, and with D3 chose the arrangement, and but for magnetic metals and some other magnets set the film's thinning and inner displacements and each slab's far face, which DFT holds as they are. r²SCAN+rVV10 in our DFT code (PAW, 480 eV, dipole correction) relaxed up to 6 Å on each side of the interface, and the same atoms of each slab alone, for up to three pairs of endings. The values are those of the pair with the highest work of separation less the cost of its two cuts, which is the potential's less what the bare slabs gain in DFT. Band edges are those of the unstrained bulk crystals in HSE06, plus any spin–orbit shift from r²SCAN in VASP, lined up by the atoms' potentials in each slab's middle, and followed to the interface along any field there.", "check_against_measurements": {"summary": "The barriers were compared with published measurements on 249 pairs, whatever face was measured and with a pair's two barriers related by its measured gap, and were 0.45 eV off for electrons and 0.53 for holes (root mean square), with the largest misses on wide gaps. Their differences between two substrates under one metal beat predicting none, though for electrons only narrowly without the gaps of over 5 eV, but those between two metals on one substrate didn't: they were 0.44 eV off against 0.38, though 70% of those measured at 0.2 eV or more had the right sign. The works were compared with those of 62 pairs, mostly from liquid drops on ceramics or glass and then raised by 28% (the median by which the solid metals' calculated surface energies exceed their liquids' measured surface tensions), and were 0.76 J/m² too high on average, most of all on nitrides, SiC and diamond, and their differences were worse than predicting none (1.04 against 0.54 J/m²). The dipole is unchecked. Where two metals' barriers were calculated to differ by 0.65 eV or more, the measured difference was typically a third of that, so a ranking of metals is the calculation's, and may not hold in real contacts. The 25 electron barriers that were calculated at 0.6 eV or less, with 1.5 eV or more for holes, were 0.5 eV too low on average. About a fifth of the library was added after this comparison: most of its magnets, ordered alloys and semimetals, every crystal of over 24 atoms, and those with Pr, Nd or a noble gas. Eleven electron barriers with those metals, seven of them Cr's, were then 0.77 eV off, or 0.43 without Cr on BN, which was 2.2 eV too low. Three more were stopped unfinished.", "properties": {"electron barrier": {"bar": "missed, with an error in a change of substrate of 0.63 eV, against a bar of 0.40 and 1.31 for predicting no change", "least_change_taken_as_resolved": "0.65 eV"}, "hole barrier": {"bar": "missed, with an error in a change of substrate of 0.80 eV, against a bar of 0.40 and 1.71 for predicting no change", "least_change_taken_as_resolved": "0.8 eV"}}, "failed": {"a barrier's change between two metals on one substrate": "an error of 0.44 eV, against a bar of 0.40 and 0.38 for predicting no change", "work of separation": "an error in a change of 1.04 J/m², against a bar of 0.45 and 0.54 for predicting no change"}}, "known_limit": "Against measurements of liquid metals on crystals with a gap, this method's works of separation did worse than predicting no change. They are those of ideal, clean faces, and can be many times the measured ones, above all on diamond, SiC and nitrides. Our DFT code often warns that a k-mesh, which is shifted off Γ, lacks the crystal's symmetry. For 107 bulk crystals with that warning, the HSE06 gaps were within 0.1 eV of VASP's. Its effect on the slabs is untested.", "warnings": ["Nothing tests how far the two crystals would react in time, or whether this interface could be grown. Other faces, endings or oxygen contents can give very different values."], "caution": "Some of these results are doubtful; see the notes after them.", "substrate": {"formula": "MgSiAs2", "space_group": "I-42d", "lattice_lengths_A": [5.901, 5.901, 10.67], "face": "(101)", "cells_in_the_ending": 2, "outer_planes_before_relaxing": "As, Mg₂ at 0.6 Å, As₂ at 1.5 Å, Si₂ at 1.9 Å", "on_the_relaxed_bare_face": "each element's outermost atom lies at a depth of 0.0 Å for As, 0.9 Å for Mg and 2.0 Å for Si", "hse06_gap_eV": 1.76, "r2scan_rvv10_gap_without_spin_orbit_coupling_eV": 1.47, "spin_orbit_coupling_included": true, "bare_ionisation_energy_eV": 5.34, "bare_electron_affinity_eV": 3.59}, "film": {"formula": "TiAl3", "space_group": "I4/mmm", "lattice_lengths_A": [3.816, 3.816, 8.548], "face": "(001)", "cells_in_the_ending": 1, "outer_planes_before_relaxing": "TiAl, Al₂ at 2.1 Å", "on_the_relaxed_bare_face": "each element's outermost atom lies at a depth of 0.0 Å for Al and 0.1 Å for Ti", "note": "The lattice lengths are the unstrained crystal's, and the bare levels the strained film's.", "bare_work_function_eV": 4.36}, "fit": "10 cells of TiAl₃(001) on 4 of MgSiAs₂(101), with [3-10] along [010], in 143.9 Å² and 280 atoms; the film is strained by +1.1% and −2.2% in the plane and +0.3% along its normal", "values": {"electron_barrier_eV": 0.79, "hole_barrier_eV": 0.97, "work_of_separation_J_per_m2": 2.04, "shortest_distance_across_A": 2.48, "interface_dipole_eV": -0.02}, "standard_errors": {}, "definitions": {"electron_barrier_eV": "The substrate's conduction edge less the Fermi level.", "hole_barrier_eV": "The Fermi level less the substrate's valence edge.", "work_of_separation_J_per_m2": "The energy to part the interface into two relaxed slabs, with the film still strained.", "shortest_distance_across_A": "The shortest distance between an atom of the substrate and one of the film.", "interface_dipole_eV": "How far joining raises the film's levels against the substrate's, from where a common vacuum level puts them."}, "search": ["the learned potential PET-MAD, with D3's dispersion, relaxed 64 placings of 4 pairs of endings, and has a work of separation of 1.99 J/m² for this one", "MgSiAs₂(101) is made neutral by a partly filled outer plane, and ends, before relaxing and in 2 cells of its face, in As, Mg₂ at 0.6 Å, As₂ at 1.5 Å, Si₂ at 1.9 Å", "TiAl₃ ends, before relaxing and in one cell of its face, in TiAl, Al₂ at 2.1 Å"], "other_endings": ["in the same DFT with MgSiAs₂ ending in Mg, As at 0.6 Å, Mg at 1.3 Å, As₂ at 2.1 Å, which ranks 0.45 J/m² behind: electron barrier 0.61 eV, hole barrier 1.15 eV, dipole +0.25 eV and work of separation 1.54 J/m², with a bare ionisation energy of 5.25 eV for MgSiAs₂ and Ti–As nearest across (its joined cell's furthest atom, of Mg, moved 2.43 Å; less sure, for a rearranged joined cell)", "in the same DFT with MgSiAs₂ ending in Mg, As at 0.6 Å, Mg at 1.3 Å, As₂ at 2.1 Å and TiAl₃ ending in Al₂, TiAl at 2.1 Å, which ranks 0.88 J/m² behind: electron barrier 0.63 eV, hole barrier 1.13 eV, dipole +0.10 eV and work of separation 1.19 J/m², with a bare ionisation energy of 5.25 eV for MgSiAs₂, a bare work function of 4.23 eV for TiAl₃ and Al–As nearest across (its joined cell's furthest atom, of Mg, moved 3.72 Å; less sure, for a rearranged joined cell)"], "bonding": "shortest distance across 2.48 Å (Ti–As, the film's atom first); contacts within 1.17 times their covalent radii and 0.7 Å of both atoms' shortest: Ti–As 9.7 per nm² at 2.48–3.06 Å, Ti–Si 3.5 per nm² at 2.51–2.67 Å, Al–As 6.3 per nm² at 2.56–2.79 Å, Al–Si 2.8 per nm² at 2.62–2.65 Å, Ti–Mg 4.9 per nm² at 2.82–3.08 Å, Al–Mg 4.2 per nm² at 2.85–3.04 Å", "structure": {"cell_A": [[11.802, 0.0, 0.0], [0.0, 12.193, 0.0], [0.0, 0.0, 50.4]], "symbols": "As Mg Mg As As Si Si As As Si Si As As Mg Mg As As Mg Mg As As Si Si As As Si Si As As Mg Mg As As Mg Mg As As Si Si As As Si Si As As Mg Mg As As Mg Mg As As Si Si As As Si Si As As Mg Mg As As Mg Mg As As Si Si As As Si Si As As Mg Mg As As Mg Mg As As Si Si As As Si Si As As Mg Mg As As Mg Mg As As Si Si As As Si Si As As Mg Mg As As Mg Mg As As Si Si As As Si Si As As Mg Mg As As Mg Mg As As Si Si As As Si Si As As Mg Mg As As Mg Mg As As Si Si As As Si Si As As Mg Mg As Al Al Ti Al Al Al Ti Al Al Al Ti Al Al Al Ti Al Al Al Ti Al Al Al Ti Al Al Al Ti Al Al Al Ti Al Al Al Ti Al Al Al Ti Al Al Al Ti Al Al Al Ti Al Al Al Ti Al Al Al Ti Al Al Al Ti Al Al Al Ti Al Al Al Ti Al Al Al Ti Al Al Al Ti Al Al Al Ti Al Al Al Ti Al Al Al Ti Al Al Al Ti Al Al Al Ti Al Al Al Ti Al Al Al Ti Al Al Al Ti Al Al Al Ti Al Al Al Ti Al Al Al Ti Al", "substrate_atoms": 160, "positions_from_the_learned_potential_A": [[3.88, 5.14, 6.79], [3.27, 7.62, 7.61], [0.9, 1.24, 7.87], [4.47, 9.98, 7.78], [1.82, 3.89, 7.91], [2.84, 11.67, 8.38], [11.59, 5.37, 8.44], [1.03, 7.4, 8.92], [4.35, 1.26, 9.1], [11.68, 9.34, 9.68], [3.11, 3.17, 9.83], [1.51, 10.97, 10.26], [4.46, 4.98, 10.38], [0.03, 0.72, 11.14], [2.78, 6.97, 10.99], [4.62, 8.75, 11.69], [1.72, 2.64, 11.69], [2.95, 10.63, 12.38], [0.0, 4.53, 12.38], [4.43, 0.42, 13.21], [1.48, 6.52, 13.21], [2.95, 2.2, 13.67], [0.0, 8.29, 13.67], [1.26, 10.17, 14.31], [4.21, 4.08, 14.31], [0.0, 12.06, 14.96], [2.95, 5.96, 14.96], [1.48, 1.64, 15.42], [4.43, 7.74, 15.42], [0.0, 3.63, 16.25], [2.95, 9.72, 16.25], [4.64, 11.6, 16.9], [1.69, 5.51, 16.9], [2.95, 1.29, 17.54], [0.0, 7.39, 17.54], [4.43, 3.28, 18.37], [1.48, 9.37, 18.37], [2.95, 5.05, 18.83], [0.0, 11.15, 18.83], [1.26, 0.84, 19.48], [4.21, 6.93, 19.48], [0.0, 2.72, 20.12], [2.95, 8.82, 20.12], [1.48, 4.5, 20.58], [4.43, 10.59, 20.58], [0.0, 6.48, 21.41], [2.95, 0.38, 21.41], [4.64, 2.27, 22.06], [1.69, 8.36, 22.06], [2.95, 4.15, 22.7], [0.0, 10.24, 22.7], [4.43, 6.13, 23.54], [1.48, 0.03, 23.54], [2.95, 7.91, 24.0], [0.0, 1.81, 24.0], [1.26, 3.69, 24.64], [4.21, 9.79, 24.64], [0.0, 5.57, 25.29], [2.95, 11.67, 25.29], [1.48, 7.35, 25.75], [4.43, 1.26, 25.75], [0.0, 9.34, 26.58], [2.95, 3.24, 26.58], [4.53, 5.15, 27.16], [1.49, 11.37, 27.16], [2.9, 7.1, 27.89], [11.68, 1.05, 28.14], [4.4, 9.16, 28.65], [1.69, 2.9, 28.8], [2.82, 10.87, 29.0], [0.35, 4.74, 29.12], [1.28, 6.64, 30.14], [4.12, 0.56, 29.59], [10.96, 7.79, 30.8], [3.09, 2.45, 30.76], [2.11, 9.77, 31.13], [4.9, 4.24, 31.0], [11.43, 10.62, 30.7], [3.84, 7.69, 30.74], [0.89, 0.79, 31.25], [9.78, 5.14, 6.79], [9.17, 7.62, 7.61], [6.8, 1.24, 7.87], [10.37, 9.98, 7.78], [7.72, 3.89, 7.91], [8.74, 11.67, 8.38], [5.69, 5.37, 8.44], [6.93, 7.4, 8.92], [10.25, 1.26, 9.1], [5.78, 9.34, 9.68], [9.01, 3.17, 9.83], [7.41, 10.97, 10.26], [10.36, 4.98, 10.38], [5.93, 0.72, 11.14], [8.69, 6.97, 10.99], [10.52, 8.75, 11.69], [7.62, 2.64, 11.69], [8.85, 10.63, 12.38], [5.9, 4.53, 12.38], [10.33, 0.42, 13.21], [7.38, 6.52, 13.21], [8.85, 2.2, 13.67], [5.9, 8.29, 13.67], [7.16, 10.17, 14.31], [10.11, 4.08, 14.31], [5.9, 12.06, 14.96], [8.85, 5.96, 14.96], [7.38, 1.64, 15.42], [10.33, 7.74, 15.42], [5.9, 3.63, 16.25], [8.85, 9.72, 16.25], [10.54, 11.6, 16.9], [7.59, 5.51, 16.9], [8.85, 1.29, 17.54], [5.9, 7.39, 17.54], [10.33, 3.28, 18.37], [7.38, 9.37, 18.37], [8.85, 5.05, 18.83], [5.9, 11.15, 18.83], [7.16, 0.84, 19.48], [10.11, 6.93, 19.48], [5.9, 2.72, 20.12], [8.85, 8.82, 20.12], [7.38, 4.5, 20.58], [10.33, 10.59, 20.58], [5.9, 6.48, 21.41], [8.85, 0.38, 21.41], [10.54, 2.27, 22.06], [7.59, 8.36, 22.06], [8.85, 4.15, 22.7], [5.9, 10.24, 22.7], [10.33, 6.13, 23.54], [7.38, 0.03, 23.54], [8.85, 7.91, 24.0], [5.9, 1.81, 24.0], [7.16, 3.69, 24.64], [10.11, 9.79, 24.64], [5.9, 5.57, 25.29], [8.85, 11.67, 25.29], [7.38, 7.35, 25.75], [10.33, 1.26, 25.75], [5.9, 9.34, 26.58], [8.85, 3.24, 26.58], [10.64, 5.1, 27.3], [7.57, 11.19, 27.25], [9.13, 7.16, 27.66], [5.96, 0.94, 27.82], [10.43, 9.11, 28.77], [7.44, 2.92, 28.65], [8.76, 10.73, 29.25], [5.99, 4.7, 28.93], [7.0, 6.76, 29.09], [9.82, 0.52, 30.1], [6.52, 7.03, 31.33], [8.35, 2.42, 30.8], [7.68, 9.57, 31.13], [11.14, 4.31, 31.2], [5.21, 10.61, 30.74], [8.94, 5.78, 30.63], [6.56, 0.84, 31.34], [1.79, 9.39, 43.61], [11.23, 10.61, 43.61], [0.02, 8.78, 41.56], [1.2, 11.22, 41.5], [11.23, 10.61, 39.4], [1.79, 9.39, 39.42], [1.2, 11.21, 37.3], [0.02, 8.77, 37.28], [1.81, 9.38, 35.18], [11.26, 10.62, 35.16], [2.38, 1.54, 33.08], [1.28, 11.27, 33.15], [2.97, 5.73, 43.61], [0.61, 6.95, 43.61], [1.21, 5.12, 41.56], [2.38, 7.56, 41.5], [0.61, 6.95, 39.4], [2.97, 5.73, 39.42], [2.38, 7.54, 37.29], [1.19, 5.12, 37.28], [2.97, 5.72, 35.16], [0.6, 6.95, 35.13], [3.57, 9.97, 33.15], [2.45, 7.53, 33.2], [4.15, 2.08, 43.61], [1.79, 3.29, 43.61], [2.39, 1.46, 41.56], [3.56, 3.9, 41.5], [1.79, 3.29, 39.4], [4.15, 2.07, 39.42], [3.56, 3.91, 37.27], [2.38, 1.47, 37.31], [4.15, 2.09, 35.17], [1.75, 3.3, 35.17], [4.8, 6.27, 33.0], [3.49, 3.92, 33.15], [10.05, 8.17, 43.61], [7.69, 9.39, 43.61], [8.29, 7.56, 41.56], [9.46, 10.0, 41.5], [7.69, 9.39, 39.4], [10.05, 8.17, 39.42], [9.47, 10.0, 37.27], [8.29, 7.56, 37.28], [10.07, 8.2, 35.1], [7.7, 9.39, 35.15], [10.7, 0.26, 32.92], [9.52, 10.06, 32.98], [11.23, 4.51, 43.61], [8.87, 5.73, 43.61], [9.47, 3.9, 41.56], [10.64, 6.34, 41.5], [8.87, 5.73, 39.4], [11.23, 4.51, 39.42], [10.64, 6.34, 37.25], [9.47, 3.9, 37.28], [11.22, 4.53, 35.1], [8.88, 5.74, 35.13], [0.09, 8.83, 32.97], [10.63, 6.36, 33.02], [0.61, 0.86, 43.61], [10.05, 2.07, 43.61], [10.65, 0.24, 41.56], [0.02, 2.68, 41.5], [10.05, 2.07, 39.4], [0.61, 0.85, 39.42], [0.02, 2.69, 37.28], [10.65, 0.25, 37.29], [0.62, 0.87, 35.18], [10.08, 2.08, 35.16], [1.18, 5.19, 32.86], [0.03, 2.68, 33.05], [6.51, 6.95, 43.61], [4.15, 8.17, 43.61], [4.75, 6.34, 41.56], [5.92, 8.78, 41.5], [4.15, 8.17, 39.4], [6.51, 6.95, 39.42], [5.93, 8.77, 37.29], [4.75, 6.33, 37.3], [6.53, 6.93, 35.15], [4.17, 8.15, 35.22], [7.03, 11.18, 33.06], [5.86, 8.77, 33.17], [7.69, 3.29, 43.61], [5.33, 4.51, 43.61], [5.93, 2.68, 41.56], [7.1, 5.12, 41.5], [5.33, 4.51, 39.4], [7.69, 3.29, 39.42], [7.12, 5.12, 37.27], [5.92, 2.69, 37.29], [7.7, 3.28, 35.14], [5.36, 4.52, 35.13], [8.31, 7.63, 32.99], [7.16, 5.12, 33.01], [8.87, 11.83, 43.61], [6.51, 0.86, 43.61], [7.11, 11.22, 41.56], [8.28, 1.46, 41.5], [6.51, 0.85, 39.4], [8.87, 11.83, 39.42], [8.29, 1.46, 37.28], [7.11, 11.21, 37.3], [8.9, 11.8, 35.15], [6.49, 0.84, 35.2], [9.39, 3.77, 32.9], [8.3, 1.37, 33.23], [5.33, 10.61, 43.61], [2.97, 11.83, 43.61], [3.57, 10.0, 41.56], [4.74, 0.24, 41.5], [2.97, 11.82, 39.4], [5.33, 10.61, 39.42], [4.74, 0.25, 37.3], [3.56, 9.99, 37.32], [5.32, 10.61, 35.22], [2.96, 11.83, 35.22], [5.93, 2.69, 32.97], [4.67, 0.24, 33.09]], "relaxed_positions_A": [[3.88, 5.14, 6.79], [3.27, 7.62, 7.61], [0.9, 1.24, 7.87], [4.47, 9.98, 7.78], [1.82, 3.89, 7.91], [2.84, 11.67, 8.38], [11.59, 5.37, 8.44], [1.03, 7.4, 8.92], [4.35, 1.26, 9.1], [11.68, 9.34, 9.68], [3.11, 3.17, 9.83], [1.51, 10.97, 10.26], [4.46, 4.98, 10.38], [0.03, 0.72, 11.14], [2.78, 6.97, 10.99], [4.62, 8.75, 11.69], [1.72, 2.64, 11.69], [2.95, 10.63, 12.38], [0.0, 4.53, 12.38], [4.43, 0.42, 13.21], [1.48, 6.52, 13.21], [2.95, 2.2, 13.67], [0.0, 8.29, 13.67], [1.26, 10.17, 14.31], [4.21, 4.08, 14.31], [0.0, 12.06, 14.96], [2.95, 5.96, 14.96], [1.48, 1.64, 15.42], [4.43, 7.74, 15.42], [0.0, 3.63, 16.25], [2.95, 9.72, 16.25], [4.64, 11.6, 16.9], [1.69, 5.51, 16.9], [2.95, 1.29, 17.54], [0.0, 7.39, 17.54], [4.43, 3.28, 18.37], [1.48, 9.37, 18.37], [2.95, 5.05, 18.83], [0.0, 11.15, 18.83], [1.26, 0.84, 19.48], [4.21, 6.93, 19.48], [0.0, 2.72, 20.12], [2.95, 8.82, 20.12], [1.48, 4.5, 20.58], [4.43, 10.59, 20.58], [0.0, 6.48, 21.41], [2.95, 0.38, 21.41], [4.64, 2.27, 22.06], [1.69, 8.36, 22.06], [2.95, 4.15, 22.7], [0.0, 10.24, 22.7], [4.43, 6.13, 23.54], [1.48, 0.03, 23.54], [2.95, 7.91, 24.0], [0.0, 1.81, 24.0], [1.26, 3.69, 24.64], [4.21, 9.79, 24.64], [0.0, 5.57, 25.29], [2.95, 11.67, 25.29], [1.48, 7.35, 25.75], [4.43, 1.26, 25.75], [0.0, 9.34, 26.58], [2.95, 3.24, 26.58], [4.54, 5.15, 27.15], [1.49, 11.36, 27.15], [2.93, 7.12, 27.87], [11.68, 1.05, 28.13], [4.42, 9.16, 28.68], [1.71, 2.86, 28.8], [2.82, 10.87, 29.01], [0.38, 4.72, 29.1], [1.32, 6.61, 30.13], [4.13, 0.55, 29.59], [11.01, 7.72, 30.82], [3.12, 2.44, 30.78], [2.09, 9.76, 31.18], [4.81, 4.31, 30.98], [11.43, 10.6, 30.71], [3.83, 7.66, 30.73], [0.87, 0.8, 31.28], [9.78, 5.14, 6.79], [9.17, 7.62, 7.61], [6.8, 1.24, 7.87], [10.37, 9.98, 7.78], [7.72, 3.89, 7.91], [8.74, 11.67, 8.38], [5.69, 5.37, 8.44], [6.93, 7.4, 8.92], [10.25, 1.26, 9.1], [5.78, 9.34, 9.68], [9.01, 3.17, 9.83], [7.41, 10.97, 10.26], [10.36, 4.98, 10.38], [5.93, 0.72, 11.14], [8.69, 6.97, 10.99], [10.52, 8.75, 11.69], [7.62, 2.64, 11.69], [8.85, 10.63, 12.38], [5.9, 4.53, 12.38], [10.33, 0.42, 13.21], [7.38, 6.52, 13.21], [8.85, 2.2, 13.67], [5.9, 8.29, 13.67], [7.16, 10.17, 14.31], [10.11, 4.08, 14.31], [5.9, 12.06, 14.96], [8.85, 5.96, 14.96], [7.38, 1.64, 15.42], [10.33, 7.74, 15.42], [5.9, 3.63, 16.25], [8.85, 9.72, 16.25], [10.54, 11.6, 16.9], [7.59, 5.51, 16.9], [8.85, 1.29, 17.54], [5.9, 7.39, 17.54], [10.33, 3.28, 18.37], [7.38, 9.37, 18.37], [8.85, 5.05, 18.83], [5.9, 11.15, 18.83], [7.16, 0.84, 19.48], [10.11, 6.93, 19.48], [5.9, 2.72, 20.12], [8.85, 8.82, 20.12], [7.38, 4.5, 20.58], [10.33, 10.59, 20.58], [5.9, 6.48, 21.41], [8.85, 0.38, 21.41], [10.54, 2.27, 22.06], [7.59, 8.36, 22.06], [8.85, 4.15, 22.7], [5.9, 10.24, 22.7], [10.33, 6.13, 23.54], [7.38, 0.03, 23.54], [8.85, 7.91, 24.0], [5.9, 1.81, 24.0], [7.16, 3.69, 24.64], [10.11, 9.79, 24.64], [5.9, 5.57, 25.29], [8.85, 11.67, 25.29], [7.38, 7.35, 25.75], [10.33, 1.26, 25.75], [5.9, 9.34, 26.58], [8.85, 3.24, 26.58], [10.65, 5.09, 27.3], [7.58, 11.19, 27.24], [9.14, 7.16, 27.66], [5.96, 0.94, 27.82], [10.47, 9.09, 28.8], [7.45, 2.9, 28.67], [8.79, 10.7, 29.23], [6.0, 4.68, 28.92], [7.02, 6.74, 29.11], [9.82, 0.51, 30.14], [6.53, 7.06, 31.34], [8.39, 2.44, 30.84], [7.72, 9.56, 31.15], [11.15, 4.34, 31.21], [5.26, 10.6, 30.75], [8.95, 5.77, 30.67], [6.55, 0.85, 31.32], [1.79, 9.4, 43.66], [11.23, 10.62, 43.66], [0.02, 8.78, 41.61], [1.2, 11.22, 41.55], [11.23, 10.61, 39.45], [1.79, 9.39, 39.46], [1.2, 11.23, 37.34], [0.02, 8.78, 37.31], [1.8, 9.4, 35.22], [11.26, 10.63, 35.19], [2.39, 1.55, 33.1], [1.26, 11.29, 33.17], [2.97, 5.74, 43.66], [0.61, 6.96, 43.66], [1.2, 5.13, 41.61], [2.38, 7.57, 41.55], [0.61, 6.95, 39.45], [2.97, 5.74, 39.46], [2.38, 7.55, 37.32], [1.19, 5.13, 37.32], [2.97, 5.72, 35.19], [0.6, 6.96, 35.17], [3.57, 10.0, 33.16], [2.44, 7.55, 33.22], [4.15, 2.08, 43.66], [1.79, 3.3, 43.66], [2.38, 1.47, 41.61], [3.56, 3.91, 41.55], [1.79, 3.3, 39.45], [4.15, 2.08, 39.46], [3.56, 3.92, 37.31], [2.38, 1.48, 37.34], [4.15, 2.09, 35.2], [1.75, 3.3, 35.22], [4.8, 6.28, 33.0], [3.5, 3.9, 33.21], [10.05, 8.18, 43.66], [7.69, 9.4, 43.66], [8.28, 7.57, 41.61], [9.46, 10.0, 41.55], [7.69, 9.39, 39.45], [10.05, 8.17, 39.46], [9.47, 10.0, 37.31], [8.29, 7.56, 37.31], [10.06, 8.2, 35.14], [7.71, 9.4, 35.19], [10.68, 0.25, 32.94], [9.5, 10.06, 33.0], [11.23, 4.52, 43.66], [8.87, 5.74, 43.66], [9.46, 3.91, 41.61], [10.64, 6.35, 41.55], [8.87, 5.74, 39.45], [11.23, 4.52, 39.46], [10.64, 6.33, 37.3], [9.46, 3.91, 37.31], [11.22, 4.52, 35.14], [8.87, 5.73, 35.17], [0.08, 8.84, 33.0], [10.62, 6.36, 33.06], [0.61, 0.86, 43.66], [10.05, 2.08, 43.66], [10.64, 0.25, 41.61], [0.02, 2.69, 41.55], [10.05, 2.08, 39.45], [0.61, 0.86, 39.46], [0.01, 2.7, 37.31], [10.64, 0.25, 37.32], [0.61, 0.88, 35.21], [10.07, 2.08, 35.18], [1.19, 5.21, 32.84], [0.03, 2.68, 33.04], [6.51, 6.96, 43.66], [4.15, 8.18, 43.66], [4.74, 6.35, 41.61], [5.92, 8.79, 41.55], [4.15, 8.17, 39.45], [6.51, 6.96, 39.46], [5.93, 8.78, 37.33], [4.75, 6.34, 37.33], [6.53, 6.94, 35.19], [4.16, 8.16, 35.25], [7.02, 11.19, 33.09], [5.86, 8.78, 33.2], [7.69, 3.3, 43.66], [5.33, 4.52, 43.66], [5.92, 2.69, 41.61], [7.1, 5.13, 41.55], [5.33, 4.52, 39.45], [7.69, 3.3, 39.46], [7.11, 5.12, 37.31], [5.92, 2.69, 37.31], [7.7, 3.28, 35.17], [5.36, 4.52, 35.16], [8.3, 7.63, 33.03], [7.18, 5.14, 33.02], [8.87, 11.84, 43.66], [6.51, 0.86, 43.66], [7.1, 11.22, 41.61], [8.28, 1.47, 41.55], [6.51, 0.86, 39.45], [8.87, 11.83, 39.46], [8.28, 1.47, 37.32], [7.1, 11.22, 37.32], [8.89, 11.81, 35.19], [6.48, 0.84, 35.21], [9.39, 3.76, 32.93], [8.27, 1.36, 33.25], [5.33, 10.62, 43.66], [2.97, 11.84, 43.66], [3.56, 10.0, 41.61], [4.74, 0.25, 41.55], [2.97, 11.83, 39.45], [5.33, 10.61, 39.46], [4.74, 0.25, 37.34], [3.56, 10.0, 37.34], [5.32, 10.62, 35.24], [2.96, 11.85, 35.24], [5.91, 2.71, 32.96], [4.68, 0.26, 33.06]], "largest_force_eV_per_A": 0.021}, "notes_on_the_results": {"warnings": ["MgSiAs₂'s bare levels, and so the dipole, are those of its partly filled plane, and may be far from a real surface's. So may the line-up, where the crystals hardly bond.", "The joined cell has rearranged, moving an atom of Mg in MgSiAs₂ by 2.1 Å, and another search could end elsewhere.", "Alone, the slab of MgSiAs₂ has rearranged, moving an atom of Mg by 2.9 Å. Its bare levels are that slab's, and the work is measured against it."]}, "run_times": ["structure search with the learned potential PET-MAD and D3 (280 atoms): 994 s on 16 vCPUs (AMD EPYC).", "r²SCAN+rVV10 potentials and edges of a bulk crystal in our DFT code (8 atoms): 14 s on 16 vCPUs (Intel Xeon).", "HSE06 band edges of a bulk crystal in our DFT code (8 atoms): 16 s on 16 vCPUs (AMD EPYC).", "r²SCAN+rVV10 relaxation of a slab in our DFT code, 7 runs (120 to 280 atoms): 74 to 2,852 s each on 16 vCPUs (AMD EPYC).", "r²SCAN+rVV10 single point of a slab in our DFT code, 3 runs (280 atoms): 646 to 921 s each on 60 vCPUs (AMD EPYC, Intel Xeon).", "r²SCAN+rVV10 single point of a slab in our DFT code, 4 runs (120 to 160 atoms): 53 to 373 s each on 16 vCPUs (AMD EPYC, Intel Xeon)."]}